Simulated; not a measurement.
{"material": "P4mm PbTiO₃(100) on F-43m ZnTe(110)", "family": "junctions of semiconductors and insulators", "design": {"substrate": "ZnTe", "film": "PbTiO3", "fit": 1}, "method": "One abrupt interface between two stoichiometric slabs in vacuum, at 0 K, with the film strained to the substrate. Indices are on the axes of each space group's standard setting. Each crystal was relaxed beforehand in r²SCAN+rVV10 in VASP. The learned potential PET-MAD ranked its faces and endings, and with D3 chose the arrangement, and but for magnetic metals and some other magnets set the film's thinning and inner displacements and each slab's far face, which DFT holds as they are. r²SCAN+rVV10 in our DFT code (PAW, 480 eV, dipole correction) relaxed up to 6 Å on each side of the interface, and the same atoms of each slab alone, for up to three pairs of endings. The values are those of the pair with the highest work of separation less the cost of its two cuts, which is the potential's less what the bare slabs gain in DFT. Band edges are those of the unstrained bulk crystals in HSE06, plus any spin–orbit shift from r²SCAN in VASP, lined up by the atoms' potentials in each slab's middle, and followed to the interface along any field there.", "check_against_measurements": {"summary": "The valence offsets were compared with published measurements on 103 pairs, whatever face was measured, and the conduction offsets on 40, many of them derived from measured gaps. They were 0.91 and 0.93 eV off (root mean square). Half of the valence offsets were within 0.38 eV, but 19 missed by over 1 eV, and the worst by 3.9 eV. Sorted afterwards, those with a face that is said to be made neutral by a partly filled plane, or with a warning of a field, did no better than predicting no change, and those with a gap of over 6 eV were about 1.2 eV off. The work and the dipole are unchecked. About a fifth of the library was added after this comparison: most of its magnets, ordered alloys and semimetals, every crystal of over 24 atoms, and those with Pr, Nd or a noble gas.", "properties": {"valence offset": {"bar": "missed, with a mean error in a change of 0.92 eV, against a bar of 0.35 and 1.76 for predicting no change", "least_change_taken_as_resolved": "0.95 eV"}, "conduction offset": {"bar": "missed, with a mean error in a change of 0.70 eV, against a bar of 0.35 and 1.42 for predicting no change", "least_change_taken_as_resolved": "0.95 eV"}}}, "known_limit": "Our DFT code often warns that a k-mesh, which is shifted off Γ, lacks the crystal's symmetry. For 107 bulk crystals with that warning, the HSE06 gaps were within 0.1 eV of VASP's. Its effect on the slabs is untested.", "warnings": ["Nothing tests how far the two crystals would react in time, or whether this interface could be grown. Other faces, endings or oxygen contents can give very different values."], "caution": "Some of these results are doubtful; see the notes after them.", "substrate": {"formula": "ZnTe", "space_group": "F-43m", "lattice_lengths_A": [6.085, 6.085, 6.085], "face": "(110)", "cells_in_the_ending": 1, "outer_planes_before_relaxing": "ZnTe, ZnTe at 2.2 Å", "on_the_relaxed_bare_face": "each element's outermost atom lies at a depth of 0.0 Å for Te and 0.7 Å for Zn", "hse06_gap_eV": 2.03, "r2scan_rvv10_gap_without_spin_orbit_coupling_eV": 1.83, "spin_orbit_coupling_included": true, "bare_ionisation_energy_eV": 5.37, "bare_electron_affinity_eV": 3.34}, "film": {"formula": "PbTiO3", "space_group": "P4mm", "lattice_lengths_A": [3.895, 3.895, 4.133], "face": "(100)", "cells_in_the_ending": 1, "outer_planes_before_relaxing": "TiO₂, PbO at 1.9 Å", "on_the_relaxed_bare_face": "each element's outermost atom lies at a depth of 0.0 Å for O, 0.2 Å for Ti and 1.6 Å for Pb", "note": "The lattice lengths are the unstrained crystal's, and the bare levels the strained film's.", "hse06_gap_eV": 2.86, "r2scan_rvv10_gap_without_spin_orbit_coupling_eV": 2.0, "spin_orbit_coupling_included": true, "bare_ionisation_energy_eV": 5.95, "bare_electron_affinity_eV": 3.1}, "fit": "3 cells of PbTiO₃(100) on 2 of ZnTe(110), with [001] along [1-10], in 52.4 Å² and 111 atoms; the film is strained by +4.2% and +4.1% in the plane and −2.9% along its normal", "values": {"valence_offset_eV": -1.09, "conduction_offset_eV": -0.27, "work_of_separation_J_per_m2": 0.51, "shortest_distance_across_A": 1.99, "interface_dipole_eV": -0.51, "alignment": "staggered (type II), with the lower conduction edge in PbTiO₃ and the higher valence edge in ZnTe"}, "standard_errors": {}, "definitions": {"valence_offset_eV": "The film's valence edge less the substrate's.", "conduction_offset_eV": "The film's conduction edge less the substrate's.", "work_of_separation_J_per_m2": "The energy to part the interface into two relaxed slabs, with the film still strained.", "shortest_distance_across_A": "The shortest distance between an atom of the substrate and one of the film.", "interface_dipole_eV": "How far joining raises the film's levels against the substrate's, from where a common vacuum level puts them."}, "search": ["the learned potential PET-MAD, with D3's dispersion, relaxed 32 placings of 2 pairs of endings, and has a work of separation of 0.54 J/m² for this one", "ZnTe ends, before relaxing and in one cell of its face, in ZnTe, ZnTe at 2.2 Å", "PbTiO₃ ends, before relaxing and in one cell of its face, in TiO₂, PbO at 1.9 Å"], "other_endings": ["in the same DFT with PbTiO₃ ending in PbO, TiO₂ at 1.9 Å, which ranks 0.26 J/m² behind: valence offset −1.42 eV, conduction offset −0.59 eV, dipole −1.50 eV and work of separation 0.26 J/m², with a bare ionisation energy of 5.29 eV for PbTiO₃ and O–Zn nearest across (its joined cell's furthest atom, of Zn, moved 1.08 Å)"], "bonding": "shortest distance across 1.99 Å (O–Zn, the film's atom first); contacts within 1.17 times their covalent radii and 0.7 Å of both atoms' shortest: O–Zn 1.9 per nm² at 1.99 Å, Ti–Te 3.8 per nm² at 2.83–3.04 Å", "structure": {"cell_A": [[4.303, 0.0, 0.0], [0.0, 12.171, 0.0], [0.0, 0.0, 50.4]], "symbols": "Zn Te Zn Te Zn Te Zn Te Zn Te Zn Te Zn Te Zn Te Zn Te Zn Te Zn Te Zn Te Zn Te Zn Te Zn Te Zn Te Zn Te Zn Te Pb O Ti O O Pb O Ti O O Pb O Ti O O Pb O Ti O O Pb O Ti O O Pb O Ti O O Pb O Ti O O Pb O Ti O O Pb O Ti O O Pb O Ti O O Pb O Ti O O Pb O Ti O O Pb O Ti O O Pb O Ti O O Pb O Ti O O", "substrate_atoms": 36, "positions_from_the_learned_potential_A": [[4.3, 11.7, 7.45], [2.15, 4.4, 6.72], [2.15, 3.06, 8.99], [4.3, 1.53, 9.09], [0.0, 6.07, 11.24], [2.15, 4.55, 11.19], [2.15, 3.04, 13.36], [0.0, 1.52, 13.36], [0.0, 0.0, 15.51], [2.15, 4.56, 15.51], [2.15, 3.04, 17.66], [0.0, 1.52, 17.66], [0.0, 0.11, 19.9], [2.16, 4.46, 19.88], [2.16, 2.87, 22.04], [0.0, 1.36, 22.25], [4.3, 11.81, 24.49], [2.23, 4.73, 23.96], [4.3, 5.62, 7.45], [2.15, 10.49, 6.72], [2.15, 9.14, 8.99], [4.3, 7.61, 9.09], [0.0, 12.16, 11.24], [2.15, 10.63, 11.19], [2.15, 9.13, 13.36], [0.0, 7.61, 13.36], [0.0, 6.09, 15.51], [2.15, 10.65, 15.51], [2.15, 9.13, 17.66], [0.0, 7.61, 17.66], [0.0, 5.99, 19.73], [2.16, 10.78, 19.72], [2.15, 9.27, 21.81], [0.0, 7.78, 21.69], [0.09, 5.99, 23.45], [2.16, 10.3, 24.17], [3.62, 6.62, 43.62], [2.24, 4.81, 43.68], [1.79, 4.71, 41.89], [0.02, 4.85, 41.88], [2.17, 6.82, 41.84], [3.74, 6.69, 39.91], [2.23, 4.82, 39.93], [1.79, 4.66, 38.06], [0.04, 4.82, 38.06], [2.14, 6.84, 38.06], [3.76, 6.68, 36.16], [2.22, 4.83, 36.17], [1.79, 4.66, 34.27], [0.04, 4.82, 34.28], [2.14, 6.84, 34.28], [3.76, 6.68, 32.38], [2.22, 4.83, 32.38], [1.81, 4.75, 30.49], [0.06, 4.73, 30.46], [2.11, 6.79, 30.52], [3.86, 6.69, 28.19], [2.24, 4.75, 28.55], [1.8, 4.42, 26.74], [0.07, 4.68, 26.75], [2.11, 7.0, 26.66], [3.62, 2.56, 43.62], [2.24, 0.75, 43.68], [1.79, 0.66, 41.89], [0.02, 0.8, 41.88], [2.17, 2.77, 41.84], [3.74, 2.64, 39.91], [2.23, 0.76, 39.93], [1.79, 0.61, 38.06], [0.04, 0.77, 38.06], [2.14, 2.78, 38.06], [3.76, 2.62, 36.16], [2.22, 0.77, 36.17], [1.79, 0.61, 34.27], [0.04, 0.77, 34.28], [2.14, 2.78, 34.28], [3.76, 2.62, 32.38], [2.22, 0.77, 32.38], [1.77, 0.59, 30.54], [0.01, 0.75, 30.53], [2.19, 2.81, 30.5], [3.77, 2.72, 28.72], [2.07, 0.84, 28.62], [1.82, 0.61, 26.84], [0.09, 0.54, 26.28], [2.09, 2.63, 26.68], [3.62, 10.68, 43.62], [2.24, 8.86, 43.68], [1.79, 8.77, 41.89], [0.02, 8.91, 41.88], [2.17, 10.88, 41.84], [3.74, 10.75, 39.91], [2.23, 8.88, 39.93], [1.79, 8.72, 38.06], [0.04, 8.88, 38.06], [2.14, 10.9, 38.06], [3.76, 10.73, 36.16], [2.22, 8.88, 36.17], [1.79, 8.72, 34.27], [0.04, 8.88, 34.28], [2.14, 10.9, 34.28], [3.76, 10.73, 32.38], [2.22, 8.88, 32.38], [1.8, 8.66, 30.5], [0.05, 8.81, 30.5], [2.12, 10.91, 30.51], [3.87, 10.67, 28.58], [2.24, 8.89, 28.64], [1.82, 8.81, 26.78], [0.06, 8.92, 26.82], [2.16, 10.97, 26.95]], "relaxed_positions_A": [[4.3, 11.7, 7.45], [2.15, 4.4, 6.72], [2.15, 3.06, 8.99], [4.3, 1.53, 9.09], [0.0, 6.07, 11.24], [2.15, 4.55, 11.19], [2.15, 3.04, 13.36], [0.0, 1.52, 13.36], [0.0, 0.0, 15.51], [2.15, 4.56, 15.51], [2.15, 3.04, 17.66], [0.0, 1.52, 17.66], [0.01, 0.11, 19.91], [2.16, 4.46, 19.87], [2.16, 2.87, 22.05], [0.01, 1.37, 22.26], [4.29, 11.79, 24.52], [2.23, 4.72, 23.98], [4.3, 5.62, 7.45], [2.15, 10.49, 6.72], [2.15, 9.14, 8.99], [4.3, 7.61, 9.09], [0.0, 12.16, 11.24], [2.15, 10.63, 11.19], [2.15, 9.13, 13.36], [0.0, 7.61, 13.36], [0.0, 6.09, 15.51], [2.15, 10.65, 15.51], [2.15, 9.13, 17.66], [0.0, 7.61, 17.66], [0.0, 5.99, 19.75], [2.16, 10.78, 19.73], [2.15, 9.27, 21.82], [0.01, 7.77, 21.69], [0.09, 5.99, 23.48], [2.15, 10.3, 24.17], [3.61, 6.62, 43.63], [2.23, 4.8, 43.68], [1.78, 4.71, 41.89], [0.01, 4.85, 41.89], [2.17, 6.82, 41.85], [3.73, 6.69, 39.92], [2.22, 4.82, 39.94], [1.78, 4.66, 38.07], [0.03, 4.82, 38.07], [2.13, 6.84, 38.07], [3.75, 6.68, 36.17], [2.21, 4.83, 36.18], [1.78, 4.66, 34.28], [0.03, 4.82, 34.29], [2.13, 6.84, 34.28], [3.75, 6.68, 32.39], [2.21, 4.83, 32.39], [1.8, 4.74, 30.5], [0.05, 4.73, 30.46], [2.11, 6.79, 30.52], [3.85, 6.69, 28.24], [2.24, 4.75, 28.57], [1.8, 4.43, 26.76], [0.06, 4.68, 26.77], [2.11, 6.98, 26.67], [3.61, 2.56, 43.63], [2.23, 0.75, 43.68], [1.78, 0.66, 41.89], [0.01, 0.79, 41.89], [2.17, 2.76, 41.85], [3.73, 2.63, 39.92], [2.22, 0.76, 39.94], [1.78, 0.6, 38.07], [0.03, 0.76, 38.07], [2.13, 2.78, 38.07], [3.75, 2.62, 36.17], [2.21, 0.77, 36.18], [1.78, 0.6, 34.28], [0.03, 0.76, 34.29], [2.13, 2.78, 34.28], [3.75, 2.62, 32.39], [2.21, 0.77, 32.39], [1.77, 0.59, 30.54], [0.01, 0.75, 30.54], [2.18, 2.8, 30.51], [3.77, 2.73, 28.72], [2.06, 0.85, 28.63], [1.83, 0.61, 26.85], [0.09, 0.54, 26.28], [2.09, 2.64, 26.68], [3.61, 10.67, 43.63], [2.23, 8.86, 43.68], [1.78, 8.77, 41.89], [0.01, 8.91, 41.89], [2.17, 10.88, 41.85], [3.73, 10.75, 39.92], [2.22, 8.87, 39.94], [1.78, 8.72, 38.07], [0.03, 8.88, 38.07], [2.13, 10.89, 38.07], [3.75, 10.73, 36.17], [2.21, 8.88, 36.18], [1.78, 8.72, 34.28], [0.03, 8.88, 34.29], [2.13, 10.89, 34.28], [3.75, 10.73, 32.39], [2.21, 8.88, 32.39], [1.8, 8.67, 30.51], [0.04, 8.81, 30.5], [2.12, 10.91, 30.51], [3.86, 10.66, 28.59], [2.23, 8.88, 28.64], [1.82, 8.79, 26.79], [0.06, 8.9, 26.83], [2.16, 10.98, 26.96]], "largest_force_eV_per_A": 0.045}, "notes_on_the_results": {"warnings": ["The slab of PbTiO₃ carries a field, by which its levels are put 0.13 eV lower at the interface than in its middle. The values are less sure for that.", "In the slab of PbTiO₃, the elements' potentials have shifted from the bulk's by amounts that differ by 0.25 eV, and their mean places its edges."]}, "run_times": ["structure search with the learned potential PET-MAD and D3 (111 atoms): 219 s on 16 vCPUs (AMD EPYC).", "r²SCAN+rVV10 potentials and edges of a bulk crystal in our DFT code, 2 runs (2 to 5 atoms): 4 s each on 16 vCPUs (AMD EPYC).", "HSE06 band edges of a bulk crystal in our DFT code, 2 runs (2 to 5 atoms): 10 to 26 s each on 16 vCPUs (AMD EPYC, Intel Xeon).", "r²SCAN+rVV10 relaxation of a slab in our DFT code, 5 runs (36 to 111 atoms): 25 to 461 s each on 16 vCPUs (AMD EPYC).", "r²SCAN+rVV10 single point of a slab in our DFT code, 5 runs (36 to 111 atoms): 21 to 143 s each on 16 vCPUs (AMD EPYC, Intel Xeon)."]}